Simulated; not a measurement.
{"title": "Diffusion of Ir through orthorhombic MoN, as an interstitial", "series": ["Guests in orthorhombic MoN, between the sites", "Ir in conducting nitrides, between the sites"], "method": "Plane-wave PAW DFT in our DFT code, in a neutral periodic cell of the ideal crystal, of fixed size, at 0 K, with no zero-point energy or spin–orbit coupling. The learned potential PET-OMat-S 1.0 proposed starting structures, and gives none of the values. r²SCAN relaxed them with quicker settings: a 2×2×2 k-mesh, a smearing of 0.2 eV, coarser grids, larger cores for a host's late metals, and plane waves that fade out around 390 eV. r²SCAN's energies are single points at those structures, on a 7×7×6 mesh (interpolated from a coarser one) with that cutoff at 570 eV and a search for lower electronic and magnetic states, and are extrapolated from a smearing of 0.1 eV to none. PBEsol, RPBE and optB86b-vdW gave single points on the coarse mesh, with spin only where r²SCAN has moments and with those structures stretched to each one's own lattice, and take r²SCAN's correction for the mesh.", "search": "The potential found 24 forms and tried 108 paths between them. r²SCAN then made 26 relaxations, screened the saddles that could matter by single points, and made 23 climbing-image elastic bands, from bent starts. No saddle's vibrations were calculated. The search lets the guest push out a host atom that stays near, but adds no other defect to the ideal crystal. This is diffusion through the perfect lattice, while in a real film grain boundaries are often much faster.", "definitions": "The migration barrier is the highest saddle of the lowest path found on which the guest can travel without end, over the defect's lowest form. The highest saddle over the guest's own element is the solution energy plus the barrier. The guest comes from face-centred cubic Ir. A relaxation volume is by how much the defect would swell the crystal at a fixed shape (which the bulk modulus also assumes), and directions are on the conventional cell's three axes.", "known_errors": "Interstitials' barriers in compounds haven't been checked against measurements. In tests, a final mesh 1.6 times as dense moved 9 barriers by 0.01 eV on average (0.4% of their size, and 0.03 eV at most), and 21 vacancies' formation energies by 0.03 eV on average (1.4% of their size, and 0.13 eV at most). Cells of twice the size moved 14 barriers by 0.09 eV on average (3.0% of their size, and 0.39 eV at most), and 12 vacancies' formation energies by 0.07 eV on average (2.3% of their size, and 0.29 eV at most). VASP in our DFT code's place moved 7 barriers by 0.01 eV on average (0.3% of their size, and 0.02 eV at most), and 4 vacancies' formation energies by 0.01 eV on average (0.3% of their size, and 0.02 eV at most). The search can miss a lower path or form. Of 53 routes that a test searched again, twice as hard and with other potentials, 4 ended with a saddle or a resting form over 0.1 eV lower, and 2 with one that much higher, by up to 23% of the barrier. ", "doubts": ["Some of these results are doubtful; see the notes after them."], "host": {"name": "orthorhombic MoN", "structure": "MnP type, a distortion of the NiAs stacking, as a model of the hexagonal δ phase, which is unstable at 0 K in r²SCAN", "space_group": "Pnma (62)", "r²SCAN lattice constants, Å": [5.619, 2.854, 5.016], "r²SCAN bulk modulus, GPa": 355, "supercell": "96 sites, at least 10.24 Å from their images", "formation energy, eV per atom": {"r²SCAN": -0.51, "PBEsol": -0.6, "RPBE": -0.22, "optB86b-vdW": -0.59}, "r²SCAN mean Bader charges, e": {"Mo": 1.48, "N": -1.48}, "r²SCAN chemical potentials, in eV from the pure elements'": {"Mo-rich": {"Mo": 0.0, "N": -1.03}, "N-rich": {"Mo": -1.03, "N": 0.0}}}, "values": {"migration barrier, eV": {"r²SCAN": 2.11, "PBEsol": 2.46, "RPBE": 2.07, "optB86b-vdW": 2.22}, "solution energy, eV": {"r²SCAN": 8.5, "PBEsol": 8.13, "RPBE": 7.71, "optB86b-vdW": 8.09}, "highest saddle over the guest's own element, eV": {"r²SCAN": 10.61, "PBEsol": 10.58, "RPBE": 9.78, "optB86b-vdW": 10.3}, "directions": "That barrier is for travel along [0 1 0] or any equivalent.", "migration barrier within the (1 0 0) plane or any equivalent, eV": {"r²SCAN": 2.41, "PBEsol": 2.77, "RPBE": 2.33, "optB86b-vdW": 2.51}, "migration barrier in all three dimensions, eV": {"r²SCAN": 2.59, "PBEsol": 3.26, "RPBE": 2.64, "optB86b-vdW": 2.93}, "agreement": "r²SCAN, PBEsol, RPBE and optB86b-vdW put the migration barrier from 2.07 to 2.46 eV, a spread of 18% of r²SCAN's value."}, "rates": {"about": "Each is log₁₀ of a rate in s⁻¹, as ν exp(−E/kT) with that functional's energy. ν is 3.1 THz, the frequency in a sine-shaped well of the limiting hop's r²SCAN height, length and mass. That leaves out the entropy and the number of equivalent hops, which can add two or more decades, and an error of 0.1 eV is 0.75 decades at 400 °C.", "one interstitial's passages over the highest saddle": {"100 °C": {"r²SCAN": -15.9, "PBEsol": -20.7, "RPBE": -15.5, "optB86b-vdW": -17.4}, "400 °C": {"r²SCAN": -3.3, "PBEsol": -5.9, "RPBE": -3.0, "optB86b-vdW": -4.1}, "800 °C": {"r²SCAN": 2.6, "PBEsol": 0.9, "RPBE": 2.8, "optB86b-vdW": 2.1}}}, "the lowest form, in r²SCAN": {"form": "The guest lies off the sites, 1.64 Å from the nearest.", "guest's nearest atoms' distances, Å": {"N": [1.91, 1.93, 1.94], "Mo": [2.45, 2.48, 2.48, 2.49, 2.49]}, "guest's Bader charge, e": 0.16, "guest's Bader volume, Å³": 12.1, "guest's moment, μB": 0.0, "relaxation volume, Å³": 22.7, "atoms around the guest (x y z from it, Å)": "N 0.06 1.60 -1.05; N -0.18 -0.10 1.92; N 0.13 -1.70 -0.92; Mo -1.56 1.66 0.93; Mo -1.53 -0.03 -1.95; Mo 1.58 1.62 1.02; Mo -1.55 -1.70 0.93; Mo 1.55 -1.68 0.98; Mo 1.54 -0.04 -1.98; N 2.77 -0.03 -0.04; N -2.91 -0.03 -0.05; N -0.06 2.83 1.71; N -0.06 -2.91 1.71; N 0.01 -0.04 -3.43"}, "the highest saddle, in r²SCAN": {"on a hop in which": "the guest moves 1.27 Å and an atom of Mo moves 1.0 Å", "guest's nearest atoms' distances, Å": {"N": [1.83], "Mo": [2.26, 2.26]}, "guest's Bader charge, e": -0.18, "guest's Bader volume, Å³": 14.6, "guest's moment, μB": 0.0, "relaxation volume, Å³": 25.0, "atoms around the guest (x y z from it, Å)": "N -1.77 0.41 0.19; Mo 1.06 -1.24 1.55; Mo 1.04 0.61 -1.91; Mo 0.95 1.93 1.24; N 2.20 -1.03 -0.60; N -0.47 -2.55 0.25; N -0.60 -1.03 -2.33; Mo -2.01 -1.29 1.18; Mo -2.03 0.45 -1.73; N 2.28 1.85 -0.65; N -0.61 1.84 -2.37; Mo -1.99 2.04 1.17; N -0.58 -1.09 2.83; Mo 0.86 -2.52 -1.56; N 2.38 0.37 1.97; N -0.44 3.17 0.21; N -0.58 1.80 2.71; Mo -1.96 -2.52 -1.31"}, "path": {"about": "Energies here are r²SCAN's with the quicker settings, over form A, which is the lowest with the final ones. These hops can be repeated without end, and each round advances the guest by 2.85 Å along [0 1 0] on average.", "forms": {"A": {"energy, eV": 0.0, "form": "The guest lies off the sites, 1.64 Å from the nearest."}, "B": {"energy, eV": 0.96, "form": "The guest lies off the sites, 1.12 Å from the nearest. Empty or shared site: Mo (1.1 Å from the guest). An atom of Mo (2.2 Å from the guest) lies off the sites, 1.94 Å from an atom of N."}, "C": {"energy, eV": 1.26, "form": "The guest lies off the sites, 1.18 Å from the nearest. Empty or shared site: Mo (1.2 Å from the guest). An atom of Mo (2.3 Å from the guest) lies off the sites, 1.93 Å from an atom of N."}, "D": {"energy, eV": 1.47, "form": "The guest is on a site of N, 0.27 Å from its centre. An atom of N lies off the sites, 1.84 Å from the guest."}}, "hops": [{"from": "A", "to": "B", "in which": "the guest moves 1.21 Å", "top, eV": 1.35}, {"from": "B", "to": "C", "in which": "an atom of N moves 0.76 Å", "top, eV": 1.27}, {"from": "C", "to": "D", "in which": "the guest moves 1.27 Å and an atom of Mo moves 1.0 Å", "top, eV": 2.06}, {"from": "D", "to": "C", "in which": "the guest moves 1.27 Å and an atom of Mo moves 1.0 Å", "top, eV": 2.06}, {"from": "C", "to": "B", "in which": "an atom of N moves 0.76 Å", "top, eV": 1.27}, {"from": "B", "to": "A", "in which": "the guest moves 1.21 Å", "top, eV": 1.35}]}, "notes_on_the_results": {"doubts": ["With the quicker settings the perfect supercell distorts by itself, and gains 0.07 eV. Its defects may distort it differently, so their energies are uncertain by about that much."]}, "run_times": ["r²SCAN relaxation of the perfect supercell, in our DFT code (96 atoms): 48 s on 16 vCPUs (AMD EPYC).", "r²SCAN single points at the full cutoff, on the fine mesh with a search for lower electronic states, and on the coarse mesh, in our DFT code (96 atoms): 927 s on 16 vCPUs (Intel Xeon).", "single points in PBEsol, RPBE, optB86b-vdW, in our DFT code (96 atoms): 85 s on 8 vCPUs (AMD EPYC).", "relaxations of a reference crystal or molecule in each functional, in our DFT code, 8 runs (1 to 8 atoms): 7 to 289 s each on 8 vCPUs (AMD EPYC, Intel Xeon).", "a search for forms and paths with the learned potential PET-OMat-S 1.0, which only proposes structures (97 atoms): 957 s on 8 vCPUs (Intel Xeon).", "a stretch of the search for the lowest path, which is many r²SCAN relaxations and elastic bands, in our DFT code (97 atoms): 498 s on one H100.", "r²SCAN single points at the full cutoff, on the fine mesh with a search for lower electronic states, and on the coarse mesh, in our DFT code, 6 runs (97 atoms): 33 to 42 s each on one H100.", "single points in PBEsol, RPBE, optB86b-vdW, in our DFT code (97 atoms): 32 s on one H100."]}